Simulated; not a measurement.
{"material": "Fm-3m DyH₂(111) on P-4m2 Si₃Ge(112) [diamond structure (110)]", "family": "metals on semiconductors and insulators", "design": {"substrate": "Si3Ge", "film": "DyH2", "fit": 1}, "method": "One abrupt interface between two stoichiometric slabs in vacuum, at 0 K, with the film strained to the substrate. Indices are on the axes of each space group's standard setting. Each crystal was relaxed beforehand in r²SCAN+rVV10 in VASP. The learned potential PET-MAD ranked its faces and endings, and with D3 chose the arrangement, and but for magnetic metals and some other magnets set the film's thinning and inner displacements and each slab's far face, which DFT holds as they are. r²SCAN+rVV10 in our DFT code (PAW, 480 eV, dipole correction) relaxed up to 6 Å on each side of the interface, and the same atoms of each slab alone, for up to three pairs of endings. The values are those of the pair with the highest work of separation less the cost of its two cuts, which is the potential's less what the bare slabs gain in DFT. Band edges are those of the unstrained bulk crystals in HSE06, plus any spin–orbit shift from r²SCAN in VASP, lined up by the atoms' potentials in each slab's middle, and followed to the interface along any field there.", "check_against_measurements": {"summary": "The barriers were compared with published measurements on 249 pairs, whatever face was measured and with a pair's two barriers related by its measured gap, and were 0.45 eV off for electrons and 0.53 for holes (root mean square), with the largest misses on wide gaps. Their differences between two substrates under one metal beat predicting none, though for electrons only narrowly without the gaps of over 5 eV, but those between two metals on one substrate didn't: they were 0.44 eV off against 0.38, though 70% of those measured at 0.2 eV or more had the right sign. The works were compared with those of 62 pairs, mostly from liquid drops on ceramics or glass and then raised by 28% (the median by which the solid metals' calculated surface energies exceed their liquids' measured surface tensions), and were 0.76 J/m² too high on average, most of all on nitrides, SiC and diamond, and their differences were worse than predicting none (1.04 against 0.54 J/m²). The dipole is unchecked. Where two metals' barriers were calculated to differ by 0.65 eV or more, the measured difference was typically a third of that, so a ranking of metals is the calculation's, and may not hold in real contacts. The 25 electron barriers that were calculated at 0.6 eV or less, with 1.5 eV or more for holes, were 0.5 eV too low on average. About a fifth of the library was added after this comparison: most of its magnets, ordered alloys and semimetals, every crystal of over 24 atoms, and those with Pr, Nd or a noble gas. Eleven electron barriers with those metals, seven of them Cr's, were then 0.77 eV off, or 0.43 without Cr on BN, which was 2.2 eV too low. Three more were stopped unfinished.", "properties": {"electron barrier": {"bar": "missed, with an error in a change of substrate of 0.63 eV, against a bar of 0.40 and 1.31 for predicting no change", "least_change_taken_as_resolved": "0.65 eV"}, "hole barrier": {"bar": "missed, with an error in a change of substrate of 0.80 eV, against a bar of 0.40 and 1.71 for predicting no change", "least_change_taken_as_resolved": "0.8 eV"}}, "failed": {"a barrier's change between two metals on one substrate": "an error of 0.44 eV, against a bar of 0.40 and 0.38 for predicting no change", "work of separation": "an error in a change of 1.04 J/m², against a bar of 0.45 and 0.54 for predicting no change"}}, "known_limit": "Against measurements of liquid metals on crystals with a gap, this method's works of separation did worse than predicting no change. They are those of ideal, clean faces, and can be many times the measured ones, above all on diamond, SiC and nitrides. Where our DFT code holds a lanthanide's 4f shell in the core, it uses pslibrary's PAW files with an added f projector. That projector was set by agreement with VASP, so a repeat in VASP isn't wholly independent.", "warnings": ["The 4f electrons of Dy are held in the core, as for a trivalent atom, by pslibrary's PAW files with an added f projector that was set by agreement with VASP.", "Si₃Ge is a small ordered cell, which stands for a crystal whose mixed atoms are usually disordered. Its gap and band edges may differ from a random one's by a few tenths of an eV.", "Nothing tests how far the two crystals would react in time, or whether this interface could be grown. Other faces, endings or oxygen contents can give very different values."], "caution": "Some of these results are doubtful; see the notes after them.", "substrate": {"formula": "Si3Ge", "space_group": "P-4m2", "lattice_lengths_A": [3.868, 3.868, 5.496], "face": "(112)", "cells_in_the_ending": 1, "outer_planes_before_relaxing": "Si₃Ge, Si₃Ge at 2.0 Å", "on_the_relaxed_bare_face": "each element's outermost atom lies at a depth of 0.0 Å for Ge and 0.3 Å for Si", "hse06_gap_eV": 0.82, "r2scan_rvv10_gap_without_spin_orbit_coupling_eV": 0.47, "spin_orbit_coupling_included": true, "bare_ionisation_energy_eV": 5.28, "bare_electron_affinity_eV": 4.46}, "film": {"formula": "DyH2", "space_group": "Fm-3m", "lattice_lengths_A": [5.168, 5.168, 5.168], "face": "(111)", "cells_in_the_ending": 1, "outer_planes_before_relaxing": "H, Dy at 0.7 Å, H at 1.5 Å, H at 3.0 Å", "on_the_relaxed_bare_face": "each element's outermost atom lies at a depth of 0.0 Å for H and 1.0 Å for Dy", "note": "The lattice lengths are the unstrained crystal's, and the bare levels the strained film's.", "bare_work_function_eV": 2.98}, "fit": "11 cells of DyH₂(111) on 3 of Si₃Ge(112), with [2-31] along [20-1], in 127.3 Å² and 288 atoms; the film is strained by +3.2% and −3.0% in the plane and +0.1% along its normal", "values": {"electron_barrier_eV": 0.6, "hole_barrier_eV": 0.22, "work_of_separation_J_per_m2": 2.22, "shortest_distance_across_A": 2.79, "interface_dipole_eV": -2.08}, "standard_errors": {"electron_barrier_eV": 0.2, "hole_barrier_eV": 0.2, "interface_dipole_eV": 0.2}, "definitions": {"electron_barrier_eV": "The substrate's conduction edge less the Fermi level.", "hole_barrier_eV": "The Fermi level less the substrate's valence edge.", "work_of_separation_J_per_m2": "The energy to part the interface into two relaxed slabs, with the film still strained.", "shortest_distance_across_A": "The shortest distance between an atom of the substrate and one of the film.", "interface_dipole_eV": "How far joining raises the film's levels against the substrate's, from where a common vacuum level puts them.", "standard_errors": "Rough allowances for tied endings, a field in a slab, charge in r²SCAN's bands or a semimetal's gap on the k-mesh. They aren't statistical, and leave out the method's own error."}, "search": ["the learned potential PET-MAD, with D3's dispersion, relaxed 32 placings, and has a work of separation of 2.30 J/m² for this one", "Si₃Ge ends, before relaxing and in one cell of its face, in Si₃Ge, Si₃Ge at 2.0 Å", "DyH₂ ends, before relaxing and in one cell of its face, in H, Dy at 0.7 Å, H at 1.5 Å, H at 3.0 Å", "Si₃Ge's indices are on its ordered cell's axes, and its (112) is the (110) face of its parent diamond structure", "the far face of Si₃Ge, away from the interface, is capped with hydrogen, which the count of atoms includes", "the potential has no spin, and was given Y in place of Dy"], "other_endings": [], "bonding": "shortest distance across 2.79 Å (Dy–Si, the film's atom first); contacts within 1.17 times their covalent radii and 0.7 Å of both atoms' shortest: Dy–Si 16.5 per nm² at 2.79–3.41 Å, Dy–Ge 6.3 per nm² at 2.80–3.38 Å", "structure": {"cell_A": [[5.47, 7.754, 0.0], [-10.941, 7.754, 0.0], [0.0, 0.0, 48.0]], "symbols": "Si Ge Si Si Si Ge Si Si Si Ge Si Si Si Ge Si Si Si Ge Si Si Si Ge Si Si Si Ge Si Si Si Ge Si Si Si Ge Si Si Si Ge Si Si Si Ge Si Si Si Ge Si Si H H H H Si Ge Si Si Si Ge Si Si Si Ge Si Si Si Ge Si Si Si Ge Si Si Si Ge Si Si Si Ge Si Si Si Ge Si Si Si Ge Si Si Si Ge Si Si Si Ge Si Si Si Ge Si Si H H H H Si Ge Si Si Si Ge Si Si Si Ge Si Si Si Ge Si Si Si Ge Si Si Si Ge Si Si Si Ge Si Si Si Ge Si Si Si Ge Si Si Si Ge Si Si Si Ge Si Si Si Ge Si Si H H H H H Dy H H Dy H H Dy H H Dy H H Dy H H Dy H H Dy H H Dy H H Dy H H Dy H H Dy H H Dy H H Dy H H Dy H H Dy H H Dy H H Dy H H Dy H H Dy H H Dy H H Dy H H Dy H H Dy H H Dy H H Dy H H Dy H H Dy H H Dy H H Dy H H Dy H H Dy H H Dy H H Dy H H Dy H H Dy H H Dy H H Dy H H Dy H H Dy H H Dy H H Dy H H Dy H H Dy H H Dy H", "substrate_atoms": 156, "positions_from_the_learned_potential_A": [[-4.06, 11.55, 7.79], [-2.75, 13.53, 7.81], [-2.75, 9.62, 7.82], [-9.59, 7.72, 7.83], [-1.36, 9.61, 9.71], [-5.46, 11.57, 9.72], [-5.47, 15.44, 9.74], [-6.84, 5.77, 9.75], [-9.57, 7.66, 11.64], [-2.74, 9.63, 11.66], [-2.73, 13.5, 11.67], [-4.1, 11.59, 11.68], [-6.84, 5.72, 13.58], [-5.47, 15.44, 13.6], [-5.47, 11.56, 13.6], [-1.37, 9.64, 13.62], [-4.1, 11.55, 15.52], [-2.74, 13.51, 15.54], [-2.74, 9.63, 15.54], [-9.57, 7.71, 15.56], [-1.37, 9.62, 17.46], [-5.47, 11.58, 17.48], [-5.47, 15.45, 17.48], [-6.84, 5.78, 17.5], [-9.57, 7.69, 19.4], [-2.74, 9.65, 19.41], [-2.74, 13.52, 19.41], [-4.1, 11.61, 19.43], [-6.84, 5.76, 21.33], [-5.47, 15.47, 21.35], [-5.47, 11.6, 21.35], [-1.37, 9.68, 21.37], [-4.1, 11.58, 23.27], [-2.74, 13.54, 23.29], [-2.74, 9.67, 23.29], [-9.57, 7.75, 23.31], [-1.36, 9.67, 25.21], [-5.44, 11.59, 25.26], [-5.47, 15.44, 25.24], [-6.85, 5.84, 25.28], [-9.62, 7.66, 27.2], [-2.64, 9.73, 27.23], [-8.15, 5.82, 27.25], [-4.07, 11.66, 27.25], [-6.73, 5.89, 29.16], [-5.23, 7.85, 29.14], [-5.48, 11.63, 29.12], [-1.23, 9.85, 29.19], [-4.94, 11.55, 6.58], [-7.32, 5.8, 6.57], [-1.89, 9.59, 6.6], [-10.46, 7.72, 6.61], [1.41, 3.8, 7.79], [2.72, 5.78, 7.81], [-8.22, 9.62, 7.82], [1.35, 7.72, 7.83], [-6.83, 9.61, 9.71], [0.01, 3.82, 9.72], [-0.0, 7.69, 9.74], [-6.84, 13.53, 9.75], [1.37, 7.66, 11.64], [-8.21, 9.63, 11.66], [2.74, 5.75, 11.67], [1.37, 3.84, 11.68], [-6.84, 13.48, 13.58], [0.0, 7.68, 13.6], [0.0, 3.8, 13.6], [-6.84, 9.64, 13.62], [1.37, 3.79, 15.52], [2.74, 5.75, 15.54], [-8.21, 9.63, 15.54], [1.37, 7.71, 15.56], [-6.84, 9.62, 17.46], [-0.0, 3.82, 17.48], [0.0, 7.7, 17.48], [-6.84, 13.54, 17.5], [1.37, 7.69, 19.4], [-8.21, 9.65, 19.41], [2.74, 5.77, 19.41], [1.37, 3.85, 19.43], [-6.84, 13.51, 21.33], [-0.0, 7.72, 21.35], [0.0, 3.84, 21.35], [-6.84, 9.68, 21.37], [1.37, 3.83, 23.27], [2.74, 5.79, 23.29], [-8.21, 9.67, 23.29], [1.37, 7.75, 23.31], [-6.86, 9.64, 25.23], [-0.01, 3.82, 25.22], [-0.03, 7.73, 25.19], [-6.85, 13.53, 25.26], [1.33, 7.63, 27.09], [-8.25, 9.63, 27.2], [2.66, 5.7, 27.12], [1.27, 3.8, 27.24], [3.86, 5.65, 29.12], [5.34, 7.59, 29.12], [-0.22, 3.69, 29.07], [-6.87, 9.7, 29.16], [0.53, 3.8, 6.58], [3.62, 5.8, 6.57], [-7.36, 9.59, 6.6], [0.48, 7.72, 6.61], [-4.06, 3.8, 7.79], [-2.75, 5.78, 7.81], [2.72, 9.62, 7.82], [-4.12, 7.72, 7.83], [-1.36, 1.85, 9.71], [0.01, 11.57, 9.72], [-5.47, 7.69, 9.74], [-1.37, 5.77, 9.75], [-4.1, 7.66, 11.64], [2.73, 9.63, 11.66], [-2.73, 5.75, 11.67], [-4.1, 3.84, 11.68], [-1.37, 5.72, 13.58], [-5.47, 7.68, 13.6], [0.0, 11.56, 13.6], [-1.37, 1.89, 13.62], [-4.1, 3.79, 15.52], [-2.74, 5.75, 15.54], [2.74, 9.63, 15.54], [-4.1, 7.71, 15.56], [-1.37, 1.86, 17.46], [0.0, 11.58, 17.48], [-5.47, 7.7, 17.48], [-1.37, 5.78, 17.5], [-4.1, 7.69, 19.4], [2.74, 9.65, 19.41], [-2.74, 5.77, 19.41], [-4.1, 3.85, 19.43], [-1.37, 5.76, 21.33], [-5.47, 7.72, 21.35], [0.0, 11.6, 21.35], [-1.37, 1.92, 21.37], [-4.1, 3.83, 23.27], [-2.74, 5.79, 23.29], [2.74, 9.67, 23.29], [-4.1, 7.75, 23.31], [-1.36, 1.85, 25.18], [-0.01, 11.63, 25.22], [-5.46, 7.75, 25.24], [-1.35, 5.8, 25.23], [-4.03, 7.77, 27.13], [2.68, 9.6, 27.08], [-2.7, 5.82, 27.13], [-4.04, 3.9, 27.12], [-1.53, 5.72, 29.15], [0.16, 7.61, 29.15], [-5.18, 3.96, 29.11], [-1.61, 1.77, 29.11], [-4.94, 3.8, 6.58], [-1.85, 5.8, 6.57], [-1.89, 1.84, 6.6], [-4.99, 7.72, 6.61], [-8.28, 9.51, 41.43], [-7.43, 11.41, 40.5], [-6.07, 9.79, 39.82], [-7.41, 11.42, 38.3], [-6.05, 9.8, 37.53], [-8.17, 9.59, 36.78], [-6.02, 9.82, 35.26], [-8.16, 9.62, 34.56], [-7.27, 11.52, 33.77], [-8.17, 9.61, 32.34], [-7.2, 11.54, 31.51], [-5.9, 9.85, 32.02], [-7.78, 5.98, 41.43], [-6.93, 7.88, 40.5], [-5.57, 6.26, 39.82], [-6.91, 7.9, 38.3], [-5.55, 6.28, 37.53], [-7.68, 6.06, 36.78], [-5.53, 6.28, 35.27], [-7.68, 6.08, 34.57], [-6.8, 7.98, 33.78], [-7.77, 6.05, 32.36], [-6.81, 7.93, 31.53], [-5.49, 6.29, 31.99], [-5.29, 11.62, 41.43], [-4.44, 13.52, 40.5], [-3.08, 11.9, 39.82], [-4.42, 13.54, 38.3], [-3.07, 11.92, 37.53], [-5.19, 11.7, 36.78], [-3.06, 11.94, 35.28], [-5.15, 11.72, 34.53], [-4.31, 13.63, 33.73], [-4.97, 11.74, 32.33], [-4.29, 13.62, 31.32], [-2.97, 11.94, 31.08], [-4.3, 4.57, 41.43], [-3.45, 6.47, 40.5], [-2.09, 4.85, 39.82], [-3.43, 6.49, 38.3], [-2.07, 4.87, 37.53], [-4.2, 4.65, 36.78], [-2.06, 4.85, 35.26], [-4.19, 4.65, 34.56], [-3.34, 6.55, 33.75], [-4.15, 4.67, 32.33], [-3.39, 6.51, 31.45], [-1.94, 4.95, 32.17], [-1.81, 10.21, 41.43], [-0.96, 12.11, 40.5], [0.4, 10.49, 39.82], [-0.94, 12.13, 38.3], [0.41, 10.51, 37.53], [-1.71, 10.29, 36.78], [0.44, 10.5, 35.28], [-1.73, 10.3, 34.6], [-0.86, 12.21, 33.83], [-1.85, 10.27, 32.4], [-0.92, 12.12, 31.6], [0.49, 10.58, 32.25], [-4.8, 8.1, 41.43], [-3.95, 10.0, 40.5], [-2.58, 8.38, 39.82], [-3.92, 10.01, 38.3], [-2.57, 8.39, 37.53], [-4.69, 8.18, 36.78], [-2.56, 8.38, 35.28], [-4.67, 8.19, 34.55], [-3.83, 10.08, 33.74], [-4.52, 8.18, 32.35], [-3.84, 10.03, 31.31], [-2.48, 8.39, 31.21], [-0.82, 3.16, 41.43], [0.03, 5.06, 40.5], [1.39, 3.44, 39.82], [0.05, 5.08, 38.3], [1.41, 3.46, 37.53], [-0.71, 3.24, 36.78], [1.43, 3.49, 35.26], [-0.68, 3.25, 34.5], [0.18, 5.17, 33.77], [-0.48, 3.35, 32.27], [0.23, 5.25, 31.49], [1.65, 3.63, 31.26], [1.67, 8.8, 41.43], [-2.95, 2.95, 40.5], [-1.59, 1.33, 39.82], [-2.93, 2.96, 38.3], [-1.57, 1.34, 37.53], [1.77, 8.88, 36.78], [-1.55, 1.36, 35.24], [1.8, 8.89, 34.54], [-2.82, 3.04, 33.72], [1.87, 9.0, 32.22], [-2.83, 3.13, 31.46], [-1.4, 1.5, 32.11], [-1.32, 6.69, 41.43], [-0.47, 8.59, 40.5], [0.9, 6.97, 39.82], [-0.44, 8.6, 38.3], [0.91, 6.98, 37.53], [-1.21, 6.77, 36.78], [0.93, 7.0, 35.27], [-1.22, 6.76, 34.57], [-0.36, 8.69, 33.89], [-1.27, 6.87, 32.36], [-0.39, 8.71, 31.67], [1.05, 7.12, 32.32], [5.15, 7.39, 41.43], [0.53, 1.54, 40.5], [-9.05, 7.67, 39.82], [0.55, 1.55, 38.3], [-9.03, 7.69, 37.53], [5.25, 7.47, 36.78], [-9.02, 7.72, 35.26], [-5.64, 15.26, 34.49], [0.69, 1.67, 33.73], [-5.42, 15.33, 32.28], [0.74, 1.72, 31.34], [-8.85, 7.79, 31.03], [2.16, 5.28, 41.43], [3.02, 7.18, 40.5], [-6.56, 13.31, 39.82], [3.04, 7.19, 38.3], [-6.55, 13.32, 37.53], [2.27, 5.36, 36.78], [-6.51, 13.36, 35.25], [2.3, 5.39, 34.55], [3.19, 7.3, 33.7], [2.37, 5.41, 32.3], [3.17, 7.39, 31.43], [-6.37, 13.5, 32.01]], "relaxed_positions_A": [[-4.06, 11.55, 7.79], [-2.75, 13.53, 7.81], [-2.75, 9.62, 7.82], [-9.59, 7.72, 7.83], [-1.36, 9.61, 9.71], [-5.46, 11.57, 9.72], [-5.47, 15.44, 9.74], [-6.84, 5.77, 9.75], [-9.57, 7.66, 11.64], [-2.74, 9.63, 11.66], [-2.73, 13.5, 11.67], [-4.1, 11.59, 11.68], [-6.84, 5.72, 13.58], [-5.47, 15.44, 13.6], [-5.47, 11.56, 13.6], [-1.37, 9.64, 13.62], [-4.1, 11.55, 15.52], [-2.74, 13.51, 15.54], [-2.74, 9.63, 15.54], [-9.57, 7.71, 15.56], [-1.37, 9.62, 17.46], [-5.47, 11.58, 17.48], [-5.47, 15.45, 17.48], [-6.84, 5.78, 17.5], [-9.57, 7.69, 19.4], [-2.74, 9.65, 19.41], [-2.74, 13.52, 19.41], [-4.1, 11.61, 19.43], [-6.84, 5.76, 21.33], [-5.47, 15.47, 21.35], [-5.47, 11.6, 21.35], [-1.37, 9.68, 21.37], [-4.1, 11.58, 23.27], [-2.74, 13.54, 23.29], [-2.74, 9.67, 23.29], [-9.57, 7.75, 23.31], [-1.36, 9.66, 25.21], [-5.44, 11.59, 25.25], [-5.47, 15.45, 25.24], [-6.83, 5.82, 25.26], [-9.6, 7.67, 27.19], [-2.64, 9.7, 27.23], [-8.15, 5.81, 27.23], [-4.06, 11.64, 27.22], [-6.79, 5.89, 29.17], [-5.23, 7.83, 29.17], [-5.44, 11.64, 29.12], [-1.25, 9.83, 29.2], [-4.94, 11.55, 6.58], [-7.32, 5.8, 6.57], [-1.89, 9.59, 6.6], [-10.46, 7.72, 6.61], [1.41, 3.8, 7.79], [2.72, 5.78, 7.81], [-8.22, 9.62, 7.82], [1.35, 7.72, 7.83], [-6.83, 9.61, 9.71], [0.01, 3.82, 9.72], [-0.0, 7.69, 9.74], [-6.84, 13.53, 9.75], [1.37, 7.66, 11.64], [-8.21, 9.63, 11.66], [2.74, 5.75, 11.67], [1.37, 3.84, 11.68], [-6.84, 13.48, 13.58], [0.0, 7.68, 13.6], [0.0, 3.8, 13.6], [-6.84, 9.64, 13.62], [1.37, 3.79, 15.52], [2.74, 5.75, 15.54], [-8.21, 9.63, 15.54], [1.37, 7.71, 15.56], [-6.84, 9.62, 17.46], [0.0, 3.82, 17.48], [0.0, 7.7, 17.48], [-6.84, 13.54, 17.5], [1.37, 7.69, 19.4], [-8.21, 9.65, 19.41], [2.74, 5.77, 19.41], [1.37, 3.85, 19.43], [-6.84, 13.51, 21.33], [0.0, 7.72, 21.35], [0.0, 3.84, 21.35], [-6.84, 9.68, 21.37], [1.37, 3.83, 23.27], [2.74, 5.79, 23.29], [-8.21, 9.67, 23.29], [1.37, 7.75, 23.31], [-6.84, 9.64, 25.22], [-0.01, 3.81, 25.22], [-0.01, 7.73, 25.22], [-6.84, 13.53, 25.24], [1.33, 7.64, 27.14], [-8.22, 9.63, 27.18], [2.69, 5.71, 27.11], [1.31, 3.81, 27.19], [3.9, 5.67, 29.1], [5.4, 7.6, 29.14], [-0.05, 3.71, 29.11], [-6.87, 9.71, 29.15], [0.53, 3.8, 6.58], [3.62, 5.8, 6.57], [-7.36, 9.59, 6.6], [0.48, 7.72, 6.61], [-4.06, 3.8, 7.79], [-2.75, 5.78, 7.81], [2.72, 9.62, 7.82], [-4.12, 7.72, 7.83], [-1.36, 1.85, 9.71], [0.01, 11.57, 9.72], [-5.47, 7.69, 9.74], [-1.37, 5.77, 9.75], [-4.1, 7.66, 11.64], [2.73, 9.63, 11.66], [-2.73, 5.75, 11.67], [-4.1, 3.84, 11.68], [-1.37, 5.72, 13.58], [-5.47, 7.68, 13.6], [0.0, 11.56, 13.6], [-1.37, 1.89, 13.62], [-4.1, 3.79, 15.52], [-2.74, 5.75, 15.54], [2.74, 9.63, 15.54], [-4.1, 7.71, 15.56], [-1.37, 1.86, 17.46], [0.0, 11.58, 17.48], [-5.47, 7.7, 17.48], [-1.37, 5.78, 17.5], [-4.1, 7.69, 19.4], [2.74, 9.65, 19.41], [-2.74, 5.77, 19.41], [-4.1, 3.85, 19.43], [-1.37, 5.76, 21.33], [-5.47, 7.72, 21.35], [0.0, 11.6, 21.35], [-1.37, 1.92, 21.37], [-4.1, 3.83, 23.27], [-2.74, 5.79, 23.29], [2.74, 9.67, 23.29], [-4.1, 7.75, 23.31], [-1.37, 1.85, 25.2], [0.0, 11.62, 25.22], [-5.45, 7.74, 25.24], [-1.34, 5.8, 25.23], [-4.03, 7.75, 27.14], [2.7, 9.6, 27.13], [-2.69, 5.8, 27.15], [-4.03, 3.89, 27.13], [-1.51, 5.65, 29.19], [0.18, 7.56, 29.23], [-5.19, 3.94, 29.13], [-1.52, 1.82, 29.15], [-4.94, 3.8, 6.58], [-1.85, 5.8, 6.57], [-1.89, 1.84, 6.6], [-4.99, 7.72, 6.61], [-8.3, 9.53, 41.37], [-7.45, 11.43, 40.43], [-6.09, 9.81, 39.75], [-7.43, 11.45, 38.24], [-6.07, 9.83, 37.46], [-8.2, 9.61, 36.71], [-6.04, 9.85, 35.21], [-8.17, 9.66, 34.54], [-7.31, 11.57, 33.69], [-8.14, 9.6, 32.31], [-7.23, 11.56, 31.45], [-5.95, 9.87, 31.82], [-7.8, 6.01, 41.37], [-6.95, 7.91, 40.43], [-5.59, 6.29, 39.75], [-6.93, 7.92, 38.24], [-5.57, 6.3, 37.46], [-7.7, 6.09, 36.71], [-5.55, 6.3, 35.21], [-7.7, 6.11, 34.56], [-6.81, 8.01, 33.75], [-7.75, 6.06, 32.35], [-6.82, 7.95, 31.51], [-5.51, 6.31, 31.9], [-5.32, 11.65, 41.37], [-4.47, 13.55, 40.43], [-3.1, 11.93, 39.75], [-4.44, 13.56, 38.24], [-3.09, 11.94, 37.46], [-5.21, 11.73, 36.71], [-3.09, 11.97, 35.22], [-5.17, 11.76, 34.52], [-4.32, 13.66, 33.64], [-5.06, 11.75, 32.3], [-4.28, 13.63, 31.32], [-2.99, 11.95, 31.19], [-4.32, 4.6, 41.37], [-3.47, 6.5, 40.43], [-2.11, 4.88, 39.75], [-3.45, 6.51, 38.24], [-2.09, 4.89, 37.46], [-4.22, 4.68, 36.71], [-2.06, 4.88, 35.22], [-4.18, 4.68, 34.54], [-3.34, 6.59, 33.69], [-4.2, 4.7, 32.3], [-3.41, 6.54, 31.45], [-1.99, 5.01, 32.3], [-1.84, 10.24, 41.37], [-0.98, 12.14, 40.43], [0.38, 10.52, 39.75], [-0.96, 12.15, 38.24], [0.39, 10.53, 37.46], [-1.73, 10.32, 36.71], [0.42, 10.52, 35.22], [-1.76, 10.34, 34.59], [-0.88, 12.24, 33.81], [-1.86, 10.3, 32.37], [-0.93, 12.15, 31.6], [0.48, 10.6, 32.3], [-4.82, 8.12, 41.37], [-3.97, 10.02, 40.43], [-2.61, 8.4, 39.75], [-3.95, 10.04, 38.24], [-2.59, 8.42, 37.46], [-4.71, 8.2, 36.71], [-2.56, 8.4, 35.21], [-4.67, 8.21, 34.54], [-3.85, 10.12, 33.66], [-4.59, 8.2, 32.33], [-3.86, 10.05, 31.31], [-2.51, 8.43, 31.3], [-0.84, 3.19, 41.37], [0.01, 5.09, 40.43], [1.37, 3.47, 39.75], [0.03, 5.1, 38.24], [1.39, 3.48, 37.46], [-0.74, 3.27, 36.71], [1.41, 3.54, 35.2], [-0.71, 3.26, 34.51], [0.16, 5.13, 33.74], [-0.59, 3.39, 32.2], [0.18, 5.29, 31.55], [1.58, 3.65, 31.78], [1.65, 8.83, 41.37], [-2.97, 2.97, 40.43], [-1.61, 1.35, 39.75], [-2.95, 2.99, 38.24], [-1.6, 1.37, 37.46], [1.75, 8.91, 36.71], [-1.59, 1.37, 35.2], [1.76, 8.88, 34.49], [-2.83, 3.04, 33.67], [1.85, 8.96, 32.1], [-2.84, 3.16, 31.47], [-1.4, 1.54, 32.2], [-1.34, 6.71, 41.37], [-0.49, 8.61, 40.43], [0.88, 6.99, 39.75], [-0.47, 8.63, 38.24], [0.89, 7.01, 37.46], [-1.23, 6.79, 36.71], [0.91, 7.02, 35.29], [-1.18, 6.8, 34.52], [-0.44, 8.76, 33.87], [-1.28, 6.91, 32.31], [-0.43, 8.76, 31.68], [0.89, 7.15, 32.99], [5.13, 7.42, 41.37], [0.51, 1.56, 40.43], [-9.07, 7.7, 39.75], [0.53, 1.58, 38.24], [-9.06, 7.71, 37.46], [5.23, 7.5, 36.71], [-9.03, 7.75, 35.2], [-5.65, 15.29, 34.5], [0.69, 1.7, 33.65], [-5.49, 15.33, 32.26], [0.72, 1.75, 31.38], [-8.9, 7.8, 31.2], [2.14, 5.3, 41.37], [2.99, 7.2, 40.43], [-6.58, 13.34, 39.75], [3.02, 7.22, 38.24], [-6.57, 13.35, 37.46], [2.25, 5.38, 36.71], [-6.55, 13.39, 35.19], [2.26, 5.47, 34.49], [3.23, 7.33, 33.63], [2.35, 5.56, 32.17], [3.3, 7.42, 31.37], [-6.38, 13.48, 31.87]], "largest_force_eV_per_A": 0.049}, "notes_on_the_results": {"warnings": ["Alone, the slab of Si₃Ge has states deep in its gap, as a face that isn't fully reconstructed does. Its bare levels, the dipole and the work may therefore be far from a real surface's, and so may the line-up where the crystals hardly bond.", "The Fermi level has reached r²SCAN's own valence band, whose carriers hold it back, so the barriers are less sure. The edges are read just behind the relaxed atoms.", "The joined cell has rearranged, moving an atom of H in DyH₂ by 2.3 Å, and another search could end elsewhere."]}, "run_times": ["structure search with the learned potential PET-MAD and D3 (288 atoms): 613 s on 16 vCPUs (Intel Xeon).", "r²SCAN+rVV10 potentials and edges of a bulk crystal in our DFT code (4 atoms): 4 s on 16 vCPUs (AMD EPYC).", "HSE06 band edges of a bulk crystal in our DFT code (4 atoms): 7 s on 16 vCPUs (AMD EPYC).", "r²SCAN+rVV10 relaxation of a slab in our DFT code, 3 runs (132 to 288 atoms): 72 to 879 s each on 16 vCPUs (AMD EPYC, Intel Xeon).", "r²SCAN+rVV10 single point of a slab in our DFT code (288 atoms): 299 s on 60 vCPUs (AMD EPYC).", "r²SCAN+rVV10 single point of a slab in our DFT code, 2 runs (132 to 156 atoms): 132 to 232 s each on 16 vCPUs (AMD EPYC)."]}